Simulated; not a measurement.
{"property": "nucleation of a metal on a surface: a small cluster", "metal": "Ti", "atoms": 2, "substrate": "bare Ge(100), with buckled dimers (p(2×2))", "series": ["Ti clusters on bare Ge(100), with buckled dimers (p(2×2)), by the number of atoms", "Clusters of 2 atoms on bare Ge(100), with buckled dimers (p(2×2)), by the metal", "Clusters of 2 Ti atoms, by the substrate"], "slab": "The slab was cut from the bulk crystal, with 7 atomic layers and an H-capped back. The lowest 2 layers and their H are held. Its cell has 72 atoms. The p(2×2) buckling stands in for the real face's closely related c(4×2).", "method": "Plane-wave PAW DFT, with a dipole correction, a 2×2 k-mesh shifted off Γ and 0.03 eV of Gaussian smearing, from which the energies are extrapolated to none. r²SCAN+rVV10 (cutoff 510 eV) chose the structures. PBEsol (510 eV) and rev-vdW-DF2 (510 eV) relaxed those again wherever they give a value, with no wider search. All are on r²SCAN+rVV10's lattice. HSE06+D3(BJ) (510 eV) gives single points on r²SCAN+rVV10's structures. In the DFT code each final energy had a search for lower electronic states with collinear spins, which doesn't try every magnetic order. There is no spin–orbit, zero-point or thermal term, and no vibrations were calculated. The free atom is in each method's lowest state, which needn't be the real atom's.", "search": "The learned potentials PET-MAD-S v1.6.0 and PET-OMat-S v1.0.0 (with D3) and a third one relaxed 486 random, grown and altered starts, some of them as deep as the lone adatom, and any that split or came within 4.3 Å of its periodic image was dropped. r²SCAN+rVV10 at 450 eV on a 1×1 k-mesh shifted off Γ began to relax 12 of their low structures, and went on with 1, of which 1 had the full settings. A potential also chose some of the relaxations' steps, but every structure here ends on DFT's own forces (at most 0.06 eV/Å, or 0.08 in the other relaxed methods). The lone adatom was relaxed from a structure that another search had found.", "definitions": "On the learned potentials most of this metal's clusters break bonds of this surface, so flat and heaped ones aren't compared. The energies are of the lowest structure that was met by relaxing clusters onto the surface, and include any reaction, so the binding against free atoms is only a lower bound. A positive binding is a gain.", "known_errors": "This method missed our own marks against measurements. In r²SCAN+rVV10, dimers' binding on metals had a median error of 47% (0.09 eV; always guessing the measured median gives 34%), too strong in 6 of 14, with the right sign in 10 of 11 changes over 0.1 eV. Lone atoms' binding, nearly all on metals, had a median error of 26% (0.53 eV; always guessing the measured median gives 15%), too strong in 21 of 26, with the right sign in 48 of 62 changes over 0.1 eV. Whether the flat cluster of six is the lower gave the observed wetting in 50 of 59 pairs, and wrongly said 'wets' in 9 and 'does not wet' in 0, while guessing that metals alone are wetted gets 50. No nitride, silica or passivated face was among these. A search of twice the effort from another seed, on 5 random pairs of this sort, ended over 0.1 eV lower for 3 of 10 structures and as much higher for 1 (by at most 0.6 eV, or 4% of that one's binding against free atoms).", "doubts": ["Some of these results are doubtful; see the notes after them."], "energies_eV": {"binding per atom, against lone adatoms": {"r²SCAN+rVV10": -0.19, "PBEsol": -0.4, "rev-vdW-DF2": -0.32, "HSE06+D3(BJ)": -0.48}, "energy per atom over the bulk metal": {"r²SCAN+rVV10": -0.06, "PBEsol": 0.05, "rev-vdW-DF2": 0.06}, "binding per atom, against free atoms": {"r²SCAN+rVV10": 4.93, "PBEsol": 5.77, "rev-vdW-DF2": 5.32, "HSE06+D3(BJ)": 4.4}}, "agreement_on_the_sign": {"binding per atom, against lone adatoms": "all 4 methods agree"}, "structures_in_r²SCAN+rVV10": {"surface_cell_ang": [[11.31, 0.0], [0.0, 11.31]], "lowest": {"shape": "a line", "distances_between_neighbours_ang": [3.42], "each_atom's_nearest_in_the_slab_ang": ["Ge 2.54, Ge 2.56, Ge 2.58, Ge 2.59, Ge 2.64, Ge 2.64", "Ge 2.54, Ge 2.56, Ge 2.58, Ge 2.59, Ge 2.64, Ge 2.64"], "heights_over_the_clean_slab's_highest_atom_but_H_ang": [-0.28, -0.28], "slab_bonds_parted": {"Ge–Ge": 1}, "largest_move_of_a_slab_atom_but_H_ang": 1.16, "bader_charge_e": 2.58, "atoms'_Hirshfeld_moments_muB": [0.0, 0.0], "moment_of_the_cell_muB": 0.0, "highest_filled_and_lowest_empty_level_on_the_mesh_from_the_vacuum_eV": [-5.0, -4.53], "binding_within_the_cluster_lifted_off_and_frozen_eV": 0.92, "binding_of_that_frozen_cluster_to_the_slab_eV": 8.95, "distance_to_its_periodic_image_ang": 9.2, "atoms_from_its_middle_ang": ["Ti -1.21 -1.21 0.00", "Ti 1.21 1.21 0.00"], "nearest_slab_atoms_ang": ["Ge 0.03 -2.84 -1.51", "Ge 2.84 -0.03 -1.51", "Ge -0.08 2.86 -1.47", "Ge -2.86 0.08 -1.47", "Ge -1.79 -3.72 0.13", "Ge 3.72 1.79 0.13", "Ge 1.76 3.73 0.17", "Ge -3.73 -1.76 0.17", "Ge -1.42 1.42 0.10", "Ge 1.42 -1.42 0.06", "Ge 1.35 1.40 -2.90", "Ge -1.40 -1.35 -2.90"]}}, "states_in_HSE06+D3(BJ)": {"lowest": {"moment_of_the_cell_muB": 0.0, "highest_filled_and_lowest_empty_level_on_the_mesh_from_the_vacuum_eV": [-5.12, -4.32]}, "clean slab": {"band_edges_from_the_vacuum_on_a_2x2_mesh_through_Gamma_eV": [-5.05, -4.41]}}, "lone_adatom": {"binding_against_the_free_atom_eV": {"r²SCAN+rVV10": 5.12, "PBEsol": 6.17, "rev-vdW-DF2": 5.64, "HSE06+D3(BJ)": 4.88}, "in_r²SCAN+rVV10": {"each_atom's_nearest_in_the_slab_ang": ["Ge 2.52, Ge 2.52, Ge 2.59, Ge 2.59, Ge 2.61, Ge 2.79"], "heights_over_the_clean_slab's_highest_atom_but_H_ang": [-1.96], "slab_bonds_parted": {"Ge–Ge": 1}, "largest_move_of_a_slab_atom_but_H_ang": 1.09, "bader_charge_e": 1.25, "atoms'_Hirshfeld_moments_muB": [0.6], "moment_of_the_cell_muB": 1.0, "work_function_eV": 4.66}}, "free_atom's_unpaired_electrons": {"r²SCAN+rVV10": 4.0, "PBEsol": 4.0, "rev-vdW-DF2": 3.5, "HSE06+D3(BJ)": 2.0}, "bulk_metal_cohesive_energy_eV": {"r²SCAN+rVV10": 4.88, "PBEsol": 5.82, "rev-vdW-DF2": 5.38}, "clean_slab_in_r²SCAN+rVV10": {"band_edges_from_the_vacuum_on_a_2x2_mesh_through_Gamma_eV": [-4.95, -4.65]}, "notes_on_the_results": {"doubts": ["The lone adatom lies 2.0 Å below the slab's highest atom but H, and so in the surface or a hollow of it.", "In r²SCAN+rVV10 the lone adatom has sunk into the surface, while 2 of the 2 atoms of the cluster that the energies use lie over 1.5 Å higher. So its bindings against lone adatoms include the cost of bringing those up, and don't say how atoms bind when they meet on top of the surface.", "On the learned potentials, bonds of the slab parted under 62% of the clusters of four that were let down on it. Such structures are many, so a lower one may well have been missed, for the lone adatom too.", "The program questioned the state or energy of the lone adatom in HSE06+D3(BJ) (changed_filling)."]}, "run_times": ["relaxations with a learned potential, and not DFT, 3 runs (73 to 74 atoms): 2 to 11 s each on one shared H100.", "search for a cluster's structures on the learned potential PET-MAD-S v1.6.0, 2 runs (73 to 74 atoms): 186 to 471 s each on 8 vCPUs (Intel Xeon).", "search for a cluster's structures on the learned potential PET-OMat-S v1.0.0, 2 runs (73 to 74 atoms): 147 to 509 s each on 8 vCPUs (AMD EPYC, Intel Xeon).", "r²SCAN+rVV10 points of a first look at a cluster, in the DFT code, 10 runs (73 to 74 atoms): 113 to 309 s each on 8 vCPUs (AMD EPYC, AMD EPYC 9755, Intel Xeon).", "r²SCAN+rVV10 points of a first look at a cluster (first steps chosen on PET-MAD-S v1.6.0, corrected to them), in the DFT code, 4 runs (73 to 74 atoms): 141 to 345 s each on 8 vCPUs (AMD EPYC 9755, Intel Xeon).", "r²SCAN+rVV10 points of a first look at a cluster (first steps chosen on PET-OMat-S v1.0.0, corrected to them), in the DFT code, 2 runs (73 to 74 atoms): 219 to 542 s each on 8 vCPUs (AMD EPYC 9755, Intel Xeon).", "r²SCAN+rVV10 points that relax a cluster (first steps chosen on PET-MAD-S v1.6.0, corrected to them), in the DFT code, 2 runs (73 to 74 atoms): 72 to 84 s each on 8 vCPUs (AMD EPYC, Intel Xeon).", "r²SCAN+rVV10 points that relax a cluster, with the search for lower states (first steps chosen on PET-MAD-S v1.6.0, corrected to them), in the DFT code, 2 runs (73 to 74 atoms): 379 to 508 s each on 16 vCPUs (AMD EPYC, Intel Xeon).", "search for a cluster's structures at the lone adatom's depth, on the learned potential PET-MAD-S v1.6.0 (74 atoms): 109 s on 16 vCPUs (AMD EPYC).", "search for a cluster's structures at the lone adatom's depth, on the learned potential PET-OMat-S v1.0.0 (74 atoms): 83 s on 16 vCPUs (AMD EPYC).", "r²SCAN+rVV10 points of a first look at a cluster (first steps chosen on PET-MAD-S v1.6.0, corrected to them), in the DFT code, 2 runs (74 atoms): 21 to 31 s each on one H100.", "r²SCAN+rVV10 points of a first look at a cluster (first steps chosen on PET-OMat-S v1.0.0, corrected to them), in the DFT code, 2 runs (74 atoms): 20 to 21 s each on one H100.", "PBEsol points that relax a cluster, with the search for lower states (first steps chosen on PET-MAD-S v1.6.0, corrected to them), in the DFT code, 2 runs (73 to 74 atoms): 172 to 238 s each on 16 vCPUs (AMD EPYC).", "rev-vdW-DF2 points that relax a cluster, with the search for lower states (first steps chosen on PET-MAD-S v1.6.0, corrected to them), in the DFT code, 2 runs (73 to 74 atoms): 272 to 383 s each on 16 vCPUs (AMD EPYC, Intel Xeon).", "HSE06+D3(BJ) single point of a cluster on its slab, with the search for lower states, in the DFT code, 2 runs (73 to 74 atoms): 1,079 to 5,385 s each on 32 vCPUs (AMD EPYC, Intel Xeon).", "r²SCAN+rVV10 single points of a cluster lifted off its slab, with the search for lower states, in the DFT code (2 atoms): 401 s on 8 vCPUs (AMD EPYC).", "r²SCAN+rVV10 relaxation of a clean slab (72 atoms): 172 s on 16 vCPUs (AMD EPYC).", "test of whether clusters break a slab's bonds, on the learned potential PET-MAD-S v1.6.0 (76 atoms): 136 s on 4 vCPUs (Intel Xeon).", "test of whether clusters break a slab's bonds, on the learned potential PET-OMat-S v1.0.0 (76 atoms): 95 s on 4 vCPUs (Intel Xeon).", "drawing of a cluster's random starts, 5 runs (73 to 75 atoms): 3 to 4 s each on 4 vCPUs (Intel Xeon).", "PBEsol relaxation of a clean slab, 2 runs (72 atoms): 30 to 645 s each on 16 vCPUs (AMD EPYC, Intel Xeon).", "rev-vdW-DF2 relaxation of a clean slab, 2 runs (72 atoms): 38 to 236 s each on 16 vCPUs (AMD EPYC).", "r²SCAN+rVV10 points that relax a cluster, with the search for lower states, in the DFT code (73 atoms): 19 s on one H100.", "PBEsol points that relax a cluster, with the search for lower states, in the DFT code (73 atoms): 30 s on one H100.", "rev-vdW-DF2 points that relax a cluster, with the search for lower states, in the DFT code (73 atoms): 38 s on one H100.", "HSE06+D3(BJ) single point of a cluster on its slab, with the search for lower states, in the DFT code (73 atoms): 65 s on one H100.", "r²SCAN+rVV10 single point of a clean slab, with the search for lower states, in the DFT code (72 atoms): 139 s on 16 vCPUs (AMD EPYC).", "r²SCAN+rVV10 states of a free atom in the DFT code (1 atoms): 75 s on 8 vCPUs (AMD EPYC).", "r²SCAN+rVV10 relaxation of a bulk metal in the DFT code (2 atoms): 17 s on 8 vCPUs (AMD EPYC).", "r²SCAN+rVV10 single point of a clean slab, for its band edges, in the DFT code (72 atoms): 9 s on one H200.", "PBEsol single point of a clean slab, with the search for lower states, in the DFT code (72 atoms): 320 s on 16 vCPUs (Intel Xeon).", "PBEsol states of a free atom in the DFT code (1 atoms): 69 s on 8 vCPUs (AMD EPYC).", "PBEsol relaxation of a bulk metal in the DFT code (2 atoms): 9 s on 8 vCPUs (AMD EPYC).", "rev-vdW-DF2 single point of a clean slab, with the search for lower states, in the DFT code (72 atoms): 114 s on 16 vCPUs (AMD EPYC).", "rev-vdW-DF2 states of a free atom in the DFT code (1 atoms): 124 s on 8 vCPUs (AMD EPYC).", "rev-vdW-DF2 relaxation of a bulk metal in the DFT code (2 atoms): 12 s on 8 vCPUs (AMD EPYC).", "HSE06+D3(BJ) single point of a clean slab, with the search for lower states, in the DFT code (72 atoms): 42 s on one H200.", "HSE06+D3(BJ) states of a free atom in the DFT code (1 atoms): 41 s on 8 vCPUs (AMD EPYC).", "HSE06+D3(BJ) single point of a clean slab, for its band edges, in the DFT code (72 atoms): 19 s on one H200."]}